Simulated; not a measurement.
{"material": "I-42d MgGeAs₂(001) on Pbam PbZrO₃(001)", "family": "junctions of semiconductors and insulators", "design": {"substrate": "PbZrO3", "film": "MgGeAs2", "fit": 1}, "method": "One abrupt interface between two stoichiometric slabs in vacuum, at 0 K, with the film strained to the substrate. Indices are on the axes of each space group's standard setting. Each crystal was relaxed beforehand in r²SCAN+rVV10 in VASP. The learned potential PET-MAD ranked its faces and endings, and with D3 chose the arrangement, and but for magnetic metals and some other magnets set the film's thinning and inner displacements and each slab's far face, which DFT holds as they are. r²SCAN+rVV10 in our DFT code (PAW, 480 eV, dipole correction) relaxed up to 6 Å on each side of the interface, and the same atoms of each slab alone, for up to three pairs of endings. The values are those of the pair with the highest work of separation less the cost of its two cuts, which is the potential's less what the bare slabs gain in DFT. Band edges are those of the unstrained bulk crystals in HSE06, plus any spin–orbit shift from r²SCAN in VASP, lined up by the atoms' potentials in each slab's middle, and followed to the interface along any field there.", "check_against_measurements": {"summary": "The valence offsets were compared with published measurements on 103 pairs, whatever face was measured, and the conduction offsets on 40, many of them derived from measured gaps. They were 0.91 and 0.93 eV off (root mean square). Half of the valence offsets were within 0.38 eV, but 19 missed by over 1 eV, and the worst by 3.9 eV. Sorted afterwards, those with a face that is said to be made neutral by a partly filled plane, or with a warning of a field, did no better than predicting no change, and those with a gap of over 6 eV were about 1.2 eV off. The work and the dipole are unchecked. About a fifth of the library was added after this comparison: most of its magnets, ordered alloys and semimetals, every crystal of over 24 atoms, and those with Pr, Nd or a noble gas.", "properties": {"valence offset": {"bar": "missed, with a mean error in a change of 0.92 eV, against a bar of 0.35 and 1.76 for predicting no change", "least_change_taken_as_resolved": "0.95 eV"}, "conduction offset": {"bar": "missed, with a mean error in a change of 0.70 eV, against a bar of 0.35 and 1.42 for predicting no change", "least_change_taken_as_resolved": "0.95 eV"}}}, "known_limit": "Our DFT code often warns that a k-mesh, which is shifted off Γ, lacks the crystal's symmetry. For 107 bulk crystals with that warning, the HSE06 gaps were within 0.1 eV of VASP's. Its effect on the slabs is untested.", "warnings": ["Only those faces of PbZrO₃ that have small cells were tried, so it may have one of lower energy.", "Nothing tests how far the two crystals would react in time, or whether this interface could be grown. Other faces, endings or oxygen contents can give very different values."], "caution": "Some of these results are doubtful; see the notes after them.", "substrate": {"formula": "PbZrO3", "space_group": "Pbam", "lattice_lengths_A": [5.88, 11.804, 8.193], "face": "(001)", "cells_in_the_ending": 1, "outer_planes_before_relaxing": "Zr₄O₄, O₄ at 0.5 Å, Pb₄O₄ at 2.3 Å", "on_the_relaxed_bare_face": "each element's outermost atom lies at a depth of 0.0 Å for O, 0.4 Å for Zr and 2.0 Å for Pb", "hse06_gap_eV": 3.53, "r2scan_rvv10_gap_without_spin_orbit_coupling_eV": 3.12, "spin_orbit_coupling_included": true, "bare_ionisation_energy_eV": 5.76, "bare_electron_affinity_eV": 2.23}, "film": {"formula": "MgGeAs2", "space_group": "I-42d", "lattice_lengths_A": [5.944, 5.944, 11.071], "face": "(001)", "cells_in_the_ending": 1, "outer_planes_before_relaxing": "As, MgGe at 1.4 Å, As₂ at 2.8 Å (the cut goes through a plane of As₂, and leaves it partly filled, with As)", "on_the_relaxed_bare_face": "each element's outermost atom lies at a depth of 0.0 Å for As, 1.0 Å for Ge and 1.1 Å for Mg", "note": "The lattice lengths are the unstrained crystal's, and the bare levels the strained film's.", "hse06_gap_eV": 1.51, "r2scan_rvv10_gap_without_spin_orbit_coupling_eV": 1.25, "spin_orbit_coupling_included": true, "bare_ionisation_energy_eV": 5.14, "bare_electron_affinity_eV": 3.63}, "fit": "2 cells of MgGeAs₂(001) on 1 of PbZrO₃(001), with [010] along [100], in 69.4 Å² and 184 atoms; the film is strained by −0.7% and −1.1% in the plane and +1.2% along its normal", "values": {"valence_offset_eV": 1.86, "conduction_offset_eV": -0.16, "work_of_separation_J_per_m2": 1.1, "shortest_distance_across_A": 1.99, "interface_dipole_eV": 1.25, "alignment": "straddling (type I), with the lower conduction edge in MgGeAs₂ and the higher valence edge in MgGeAs₂"}, "standard_errors": {}, "definitions": {"valence_offset_eV": "The film's valence edge less the substrate's.", "conduction_offset_eV": "The film's conduction edge less the substrate's.", "work_of_separation_J_per_m2": "The energy to part the interface into two relaxed slabs, with the film still strained.", "shortest_distance_across_A": "The shortest distance between an atom of the substrate and one of the film.", "interface_dipole_eV": "How far joining raises the film's levels against the substrate's, from where a common vacuum level puts them."}, "search": ["the learned potential PET-MAD, with D3's dispersion, relaxed 30 placings of 3 pairs of endings, and has a work of separation of 1.08 J/m² for this one", "PbZrO₃ ends, before relaxing and in one cell of its face, in Zr₄O₄, O₄ at 0.5 Å, Pb₄O₄ at 2.3 Å", "MgGeAs₂ ends, before relaxing and in one cell of its face, in As, MgGe at 1.4 Å, As₂ at 2.8 Å (the cut goes through a plane of As₂, and leaves it partly filled, with As)"], "other_endings": ["in the same DFT with PbZrO₃ ending in O₄, Zr₄O₄ at 0.5 Å, Pb₄O₄ at 2.4 Å, which ranks 0.10 J/m² behind: valence offset +2.26 eV, conduction offset +0.24 eV, dipole +1.59 eV and work of separation 1.00 J/m², with a bare ionisation energy of 5.81 eV for PbZrO₃ and As–O nearest across (its joined cell's furthest atom, of As, moved 1.53 Å; less sure, for a rearranged joined cell and a rearranged bare slab)", "in the same DFT with PbZrO₃ ending in Pb₄O₄, Zr₄O₄ at 1.9 Å, O₄ at 2.3 Å, which ranks 0.28 J/m² behind: valence offset +1.97 eV, conduction offset −0.05 eV, dipole +1.74 eV and work of separation 0.82 J/m², with a bare ionisation energy of 5.37 eV for PbZrO₃ and As–O nearest across (its joined cell's furthest atom, of As, moved 1.66 Å; less sure, for a rearranged joined cell, a rearranged bare slab and the start of a reaction or of mixing)"], "bonding": "shortest distance across 1.99 Å (Mg–O, the film's atom first); contacts within 1.17 times their covalent radii and 0.7 Å of both atoms' shortest: Mg–O 2.9 per nm² at 1.99–2.00 Å, As–Zr 2.9 per nm² at 2.79–2.80 Å", "structure": {"cell_A": [[5.88, 0.0, 0.0], [0.0, 11.804, 0.0], [0.0, 0.0, 60.48]], "symbols": "Pb Pb Pb Pb O O O O O O O O Zr Zr Zr Zr O O O O Pb Pb Pb Pb O O O O O O O O Zr Zr Zr Zr O O O O Pb Pb Pb Pb O O O O O O O O Zr Zr Zr Zr O O O O Pb Pb Pb Pb O O O O O O O O Zr Zr Zr Zr O O O O Pb Pb Pb Pb O O O O O O O O Zr Zr Zr Zr O O O O Pb Pb Pb Pb O O O O O O O O Zr Zr Zr Zr O O O O As Mg Ge As As Mg Ge As As Mg Ge As As Mg Ge As As Mg Ge As As Mg Ge As As Mg Ge As As Mg Ge As As Mg Ge As As Mg Ge As As Mg Ge As As Mg Ge As As Mg Ge As As Mg Ge As As Mg Ge As As Mg Ge As", "substrate_atoms": 120, "positions_from_the_learned_potential_A": [[1.12, 1.36, 7.03], [4.75, 10.45, 7.04], [4.07, 4.54, 7.04], [1.8, 7.26, 7.04], [1.06, 10.87, 7.17], [4.81, 0.95, 7.17], [4.0, 6.84, 7.17], [1.88, 4.95, 7.17], [0.33, 2.7, 8.85], [5.56, 9.1, 8.84], [2.61, 8.61, 8.85], [3.27, 3.2, 8.85], [1.44, 4.42, 9.13], [4.43, 7.38, 9.13], [1.5, 10.32, 9.13], [4.38, 1.48, 9.13], [5.88, 5.9, 9.2], [2.94, 11.8, 9.2], [5.88, 11.8, 9.67], [2.94, 5.9, 9.67], [1.17, 1.44, 11.21], [4.7, 10.37, 11.21], [4.11, 4.47, 11.21], [1.76, 7.35, 11.21], [1.34, 9.96, 11.2], [4.55, 1.85, 11.2], [4.27, 7.75, 11.2], [1.61, 4.05, 11.2], [0.0, 0.0, 12.86], [2.94, 5.9, 12.86], [0.0, 5.9, 13.07], [2.94, 0.0, 13.07], [4.46, 7.37, 13.25], [1.42, 4.43, 13.25], [4.36, 1.47, 13.25], [1.52, 10.34, 13.25], [5.7, 8.99, 13.51], [0.18, 2.82, 13.51], [3.12, 3.09, 13.51], [2.76, 8.72, 13.51], [1.23, 1.52, 15.3], [4.65, 10.28, 15.3], [4.17, 4.38, 15.3], [1.71, 7.42, 15.3], [1.18, 10.69, 15.3], [4.7, 1.11, 15.3], [4.12, 7.01, 15.3], [1.76, 4.79, 15.3], [0.18, 2.82, 17.08], [5.7, 8.99, 17.08], [2.76, 8.72, 17.08], [3.12, 3.09, 17.08], [1.42, 4.43, 17.35], [4.46, 7.37, 17.35], [1.52, 10.34, 17.35], [4.36, 1.47, 17.35], [0.0, 5.9, 17.53], [2.94, 0.0, 17.53], [0.0, 0.0, 17.74], [2.94, 5.9, 17.74], [1.19, 1.45, 19.4], [4.69, 10.35, 19.4], [4.13, 4.45, 19.4], [1.75, 7.35, 19.4], [1.32, 9.95, 19.4], [4.56, 1.86, 19.4], [4.26, 7.76, 19.4], [1.62, 4.04, 19.4], [0.0, 0.0, 21.05], [2.94, 5.9, 21.05], [0.0, 5.9, 21.26], [2.94, 0.0, 21.26], [4.46, 7.37, 21.44], [1.42, 4.43, 21.44], [4.36, 1.47, 21.44], [1.52, 10.34, 21.44], [5.7, 8.99, 21.71], [0.18, 2.82, 21.71], [3.12, 3.09, 21.71], [2.76, 8.72, 21.71], [1.23, 1.52, 23.49], [4.65, 10.28, 23.49], [4.17, 4.38, 23.49], [1.71, 7.42, 23.49], [1.18, 10.69, 23.49], [4.7, 1.11, 23.49], [4.12, 7.01, 23.49], [1.76, 4.79, 23.49], [0.13, 2.86, 25.2], [5.76, 8.93, 25.19], [2.82, 8.76, 25.27], [3.08, 3.05, 25.27], [1.42, 4.4, 25.54], [4.44, 7.39, 25.52], [1.48, 10.3, 25.54], [4.39, 1.5, 25.52], [0.01, 5.91, 25.72], [2.92, 0.02, 25.81], [5.87, 11.8, 25.95], [2.93, 5.93, 25.98], [1.35, 1.24, 27.64], [4.45, 10.51, 27.62], [4.22, 4.58, 27.69], [1.51, 7.16, 27.58], [1.36, 9.92, 27.59], [4.59, 1.9, 27.6], [4.57, 7.77, 27.61], [1.42, 4.1, 27.6], [5.82, 11.72, 29.23], [2.91, 5.98, 29.1], [5.76, 5.78, 29.37], [2.94, 0.04, 29.08], [4.41, 7.43, 29.52], [1.37, 4.3, 29.6], [4.34, 1.52, 29.5], [1.48, 10.18, 29.58], [0.15, 8.68, 30.28], [0.13, 2.75, 30.29], [3.01, 3.01, 29.74], [3.01, 8.87, 29.84], [4.23, 4.71, 53.45], [0.44, 5.43, 52.14], [3.89, 9.14, 51.76], [2.04, 4.14, 50.54], [5.12, 7.36, 50.68], [3.56, 5.82, 49.21], [0.61, 8.69, 49.13], [1.93, 7.24, 47.77], [5.15, 4.28, 47.76], [3.54, 8.71, 46.36], [0.6, 5.76, 46.37], [5.02, 7.1, 44.96], [2.07, 4.43, 44.96], [0.6, 8.71, 43.56], [3.54, 5.76, 43.57], [4.87, 4.29, 42.16], [2.21, 7.23, 42.16], [0.6, 5.76, 40.76], [3.54, 8.71, 40.77], [2.08, 4.14, 39.36], [5.01, 7.38, 39.36], [3.54, 5.76, 37.96], [0.6, 8.71, 37.97], [2.02, 7.31, 36.53], [5.14, 4.28, 36.58], [3.61, 8.76, 34.97], [0.6, 5.81, 35.27], [4.96, 6.91, 33.76], [1.77, 4.31, 33.7], [0.75, 8.12, 32.09], [4.2, 4.85, 32.7], [2.15, 5.79, 31.8], [4.23, 10.62, 53.45], [0.44, 11.33, 52.14], [3.89, 3.24, 51.76], [2.04, 10.05, 50.54], [5.12, 1.45, 50.68], [3.56, 11.72, 49.21], [0.61, 2.79, 49.13], [1.93, 1.34, 47.77], [5.15, 10.18, 47.76], [3.54, 2.81, 46.36], [0.6, 11.66, 46.37], [5.02, 1.19, 44.96], [2.07, 10.33, 44.96], [0.6, 2.81, 43.56], [3.54, 11.66, 43.57], [4.87, 10.19, 42.16], [2.21, 1.33, 42.16], [0.6, 11.66, 40.76], [3.54, 2.81, 40.77], [2.08, 10.05, 39.36], [5.01, 1.48, 39.36], [3.54, 11.66, 37.96], [0.6, 2.81, 37.97], [2.01, 1.4, 36.54], [5.13, 10.17, 36.58], [3.6, 2.86, 35.01], [0.58, 11.7, 35.27], [4.92, 1.01, 33.8], [1.74, 10.22, 33.68], [0.67, 2.25, 32.13], [4.17, 10.77, 32.69], [2.1, 11.73, 31.81]], "relaxed_positions_A": [[1.12, 1.36, 7.03], [4.75, 10.45, 7.04], [4.07, 4.54, 7.04], [1.8, 7.26, 7.04], [1.06, 10.87, 7.17], [4.81, 0.95, 7.17], [4.0, 6.84, 7.17], [1.88, 4.95, 7.17], [0.33, 2.7, 8.85], [5.56, 9.1, 8.84], [2.61, 8.61, 8.85], [3.27, 3.2, 8.85], [1.44, 4.42, 9.13], [4.43, 7.38, 9.13], [1.5, 10.32, 9.13], [4.38, 1.48, 9.13], [5.88, 5.9, 9.2], [2.94, 11.8, 9.2], [5.88, 11.8, 9.67], [2.94, 5.9, 9.67], [1.17, 1.44, 11.21], [4.7, 10.37, 11.21], [4.11, 4.47, 11.21], [1.76, 7.35, 11.21], [1.34, 9.96, 11.2], [4.55, 1.85, 11.2], [4.27, 7.75, 11.2], [1.61, 4.05, 11.2], [0.0, 0.0, 12.86], [2.94, 5.9, 12.86], [0.0, 5.9, 13.07], [2.94, 0.0, 13.07], [4.46, 7.37, 13.25], [1.42, 4.43, 13.25], [4.36, 1.47, 13.25], [1.52, 10.34, 13.25], [5.7, 8.99, 13.51], [0.18, 2.82, 13.51], [3.12, 3.09, 13.51], [2.76, 8.72, 13.51], [1.23, 1.52, 15.3], [4.65, 10.28, 15.3], [4.17, 4.38, 15.3], [1.71, 7.42, 15.3], [1.18, 10.69, 15.3], [4.7, 1.11, 15.3], [4.12, 7.01, 15.3], [1.76, 4.79, 15.3], [0.18, 2.82, 17.08], [5.7, 8.99, 17.08], [2.76, 8.72, 17.08], [3.12, 3.09, 17.08], [1.42, 4.43, 17.35], [4.46, 7.37, 17.35], [1.52, 10.34, 17.35], [4.36, 1.47, 17.35], [0.0, 5.9, 17.53], [2.94, 0.0, 17.53], [0.0, 0.0, 17.74], [2.94, 5.9, 17.74], [1.19, 1.45, 19.4], [4.69, 10.35, 19.4], [4.13, 4.45, 19.4], [1.75, 7.35, 19.4], [1.32, 9.95, 19.4], [4.56, 1.86, 19.4], [4.26, 7.76, 19.4], [1.62, 4.04, 19.4], [0.0, 0.0, 21.05], [2.94, 5.9, 21.05], [0.0, 5.9, 21.26], [2.94, 0.0, 21.26], [4.46, 7.37, 21.44], [1.42, 4.43, 21.44], [4.36, 1.47, 21.44], [1.52, 10.34, 21.44], [5.7, 8.99, 21.71], [0.18, 2.82, 21.71], [3.12, 3.09, 21.71], [2.76, 8.72, 21.71], [1.23, 1.52, 23.49], [4.65, 10.28, 23.49], [4.17, 4.38, 23.49], [1.71, 7.42, 23.49], [1.18, 10.69, 23.49], [4.7, 1.11, 23.49], [4.12, 7.01, 23.49], [1.76, 4.79, 23.49], [0.14, 2.85, 25.2], [5.75, 8.94, 25.19], [2.82, 8.77, 25.25], [3.09, 3.06, 25.25], [1.43, 4.4, 25.54], [4.43, 7.39, 25.53], [1.48, 10.29, 25.54], [4.39, 1.49, 25.53], [0.01, 5.91, 25.74], [2.92, 0.03, 25.81], [5.86, 11.8, 25.93], [2.93, 5.93, 25.96], [1.36, 1.23, 27.64], [4.45, 10.49, 27.61], [4.22, 4.56, 27.66], [1.48, 7.13, 27.63], [1.36, 9.93, 27.58], [4.57, 1.89, 27.61], [4.56, 7.78, 27.61], [1.47, 4.09, 27.59], [5.82, 11.71, 29.22], [2.94, 5.94, 29.11], [5.81, 5.79, 29.3], [2.94, 0.01, 29.08], [4.41, 7.41, 29.52], [1.39, 4.28, 29.59], [4.35, 1.49, 29.51], [1.48, 10.17, 29.57], [0.15, 8.67, 30.28], [0.13, 2.74, 30.29], [3.0, 2.98, 29.76], [3.0, 8.85, 29.8], [4.22, 4.76, 53.47], [0.43, 5.47, 52.16], [3.88, 9.19, 51.77], [2.02, 4.19, 50.55], [5.11, 7.4, 50.69], [3.55, 5.86, 49.22], [0.59, 8.73, 49.15], [1.92, 7.28, 47.78], [5.14, 4.32, 47.78], [3.53, 8.75, 46.37], [0.59, 5.8, 46.38], [5.0, 7.14, 44.98], [2.06, 4.47, 44.98], [0.59, 8.76, 43.58], [3.53, 5.8, 43.58], [4.86, 4.33, 42.18], [2.2, 7.27, 42.17], [0.59, 5.8, 40.77], [3.53, 8.75, 40.78], [2.06, 4.19, 39.38], [5.0, 7.42, 39.38], [3.53, 5.8, 37.97], [0.59, 8.75, 37.98], [2.0, 7.34, 36.55], [5.12, 4.32, 36.59], [3.59, 8.79, 35.01], [0.58, 5.85, 35.26], [4.91, 6.94, 33.77], [1.77, 4.34, 33.7], [0.71, 8.18, 32.13], [4.19, 4.87, 32.65], [2.09, 5.82, 31.81], [4.22, 10.66, 53.47], [0.43, 11.37, 52.16], [3.88, 3.28, 51.77], [2.02, 10.09, 50.55], [5.11, 1.5, 50.69], [3.55, 11.76, 49.22], [0.59, 2.83, 49.15], [1.92, 1.38, 47.78], [5.14, 10.23, 47.78], [3.53, 2.85, 46.37], [0.59, 11.7, 46.38], [5.0, 1.24, 44.98], [2.06, 10.37, 44.98], [0.59, 2.85, 43.58], [3.53, 11.7, 43.58], [4.86, 10.23, 42.18], [2.2, 1.37, 42.17], [0.59, 11.7, 40.77], [3.53, 2.85, 40.78], [2.06, 10.09, 39.38], [5.0, 1.52, 39.38], [3.53, 11.71, 37.97], [0.59, 2.85, 37.98], [1.99, 1.43, 36.56], [5.12, 10.22, 36.59], [3.59, 2.89, 35.03], [0.57, 11.74, 35.27], [4.89, 1.04, 33.79], [1.76, 10.24, 33.69], [0.66, 2.29, 32.16], [4.18, 10.79, 32.63], [2.06, 11.75, 31.81]], "largest_force_eV_per_A": 0.045}, "notes_on_the_results": {"warnings": ["MgGeAs₂'s bare levels, and so the dipole, are those of its partly filled plane, and may be far from a real surface's. So may the line-up, where the crystals hardly bond.", "The joined cell has rearranged, moving an atom of As in MgGeAs₂ by 1.7 Å, and another search could end elsewhere.", "Alone, the slab of MgGeAs₂ has rearranged, moving an atom of As by 1.7 Å, much as in the joined cell. Its bare levels are that slab's, and the work is measured against it."]}, "run_times": ["structure search with the learned potential PET-MAD and D3 (184 atoms): 694 s on 16 vCPUs (AMD EPYC).", "r²SCAN+rVV10 potentials and edges of a bulk crystal in our DFT code, 2 runs (8 to 40 atoms): 6 to 16 s each on 16 vCPUs (AMD EPYC, Intel Xeon).", "HSE06 band edges of a bulk crystal in our DFT code (40 atoms): 50 s on 60 vCPUs (AMD EPYC).", "HSE06 band edges of a bulk crystal in our DFT code (8 atoms): 21 s on 16 vCPUs (AMD EPYC).", "r²SCAN+rVV10 relaxation of a slab in our DFT code, 7 runs (64 to 184 atoms): 81 to 1,758 s each on 16 vCPUs (AMD EPYC, Intel Xeon).", "r²SCAN+rVV10 single point of a slab in our DFT code, 7 runs (64 to 184 atoms): 40 to 330 s each on 16 vCPUs (AMD EPYC, Intel Xeon)."]}